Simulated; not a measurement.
{"title": "Diffusion of Ru through RhSi, as an interstitial", "series": ["Guests in RhSi, between the sites", "Ru in silicides, between the sites"], "method": "Plane-wave PAW DFT in our DFT code, in a neutral periodic cell of the ideal crystal, of fixed size, at 0 K, with no zero-point energy or spin–orbit coupling. The learned potential PET-OMat-S 1.0 proposed starting structures, and gives none of the values. r²SCAN relaxed them with quicker settings: a 2×2×2 k-mesh, a smearing of 0.2 eV, coarser grids, larger cores for a host's late metals, and plane waves that fade out around 390 eV. r²SCAN's energies are single points at those structures, on a 6×6×5 mesh (interpolated from a coarser one) with that cutoff at 450 eV and a search for lower electronic and magnetic states, and are extrapolated from a smearing of 0.1 eV to none. PBEsol, RPBE and optB86b-vdW gave single points on the coarse mesh, with spin only where r²SCAN has moments and with those structures stretched to each one's own lattice, and take r²SCAN's correction for the mesh.", "search": "The potential found 21 forms and tried 95 paths between them. r²SCAN then made 27 relaxations, screened the saddles that could matter by single points, and made 21 climbing-image elastic bands, from bent starts. No saddle's vibrations were calculated. The search lets the guest push out a host atom that stays near, but adds no other defect to the ideal crystal. This is diffusion through the perfect lattice, while in a real film grain boundaries are often much faster.", "definitions": "The migration barrier is the highest saddle of the lowest path found on which the guest can travel without end, over the defect's lowest form. The highest saddle over the guest's own element is the solution energy plus the barrier. The guest comes from hexagonal close-packed Ru. A relaxation volume is by how much the defect would swell the crystal at a fixed shape (which the bulk modulus also assumes), and directions are on the conventional cell's three axes.", "known_errors": "Interstitials' barriers in compounds haven't been checked against measurements. In tests, a final mesh 1.6 times as dense moved 9 barriers by 0.01 eV on average (0.4% of their size, and 0.03 eV at most), and 21 vacancies' formation energies by 0.03 eV on average (1.4% of their size, and 0.13 eV at most). Cells of twice the size moved 14 barriers by 0.09 eV on average (3.0% of their size, and 0.39 eV at most), and 12 vacancies' formation energies by 0.07 eV on average (2.3% of their size, and 0.29 eV at most). VASP in our DFT code's place moved 7 barriers by 0.01 eV on average (0.3% of their size, and 0.02 eV at most), and 4 vacancies' formation energies by 0.01 eV on average (0.3% of their size, and 0.02 eV at most). The search can miss a lower path or form. Of 53 routes that a test searched again, twice as hard and with other potentials, 4 ended with a saddle or a resting form over 0.1 eV lower, and 2 with one that much higher, by up to 23% of the barrier. ", "host": {"name": "RhSi", "structure": "MnP type", "space_group": "Pnma (62)", "r²SCAN lattice constants, Å": [5.545, 3.092, 6.376], "r²SCAN bulk modulus, GPa": 218, "supercell": "96 sites, at least 11.26 Å from their images", "formation energy, eV per atom": {"r²SCAN": -0.85, "PBEsol": -0.88, "RPBE": -0.79, "optB86b-vdW": -0.78}, "r²SCAN mean Bader charges, e": {"Rh": -0.81, "Si": 0.81}, "r²SCAN chemical potentials, in eV from the pure elements'": {"Rh-rich": {"Rh": 0.0, "Si": -1.69}, "Si-rich": {"Rh": -1.69, "Si": 0.0}}}, "values": {"migration barrier, eV": {"r²SCAN": 1.28, "PBEsol": 1.32, "RPBE": 1.23, "optB86b-vdW": 1.31}, "solution energy, eV": {"r²SCAN": 3.09, "PBEsol": 3.19, "RPBE": 2.85, "optB86b-vdW": 2.95}, "highest saddle over the guest's own element, eV": {"r²SCAN": 4.38, "PBEsol": 4.51, "RPBE": 4.07, "optB86b-vdW": 4.26}, "directions": "That barrier is for travel along [0 1 0] or any equivalent.", "migration barrier within the (0 0 1) plane or any equivalent, eV": {"r²SCAN": 2.32, "PBEsol": 2.58, "RPBE": 2.16, "optB86b-vdW": 2.24}, "migration barrier in all three dimensions, eV": {"r²SCAN": 2.42, "PBEsol": 2.62, "RPBE": 2.24, "optB86b-vdW": 2.3}, "with the guest never resting on a host atom's site": {"lowest such form over the lowest of all, eV": {"r²SCAN": 0.32, "PBEsol": 0.36, "RPBE": 0.26, "optB86b-vdW": 0.27}, "migration barrier from that form, eV": {"r²SCAN": 1.85, "PBEsol": 2.01, "RPBE": 1.76, "optB86b-vdW": 1.88}}, "agreement": "r²SCAN, PBEsol, RPBE and optB86b-vdW put the migration barrier from 1.23 to 1.32 eV, a spread of 7% of r²SCAN's value."}, "rates": {"about": "Each is log₁₀ of a rate in s⁻¹, as ν exp(−E/kT) with that functional's energy. ν is 3.4 THz, the frequency in a sine-shaped well of the limiting hop's r²SCAN height, length and mass. That leaves out the entropy and the number of equivalent hops, which can add two or more decades, and an error of 0.1 eV is 0.75 decades at 400 °C.", "one interstitial's passages over the highest saddle": {"100 °C": {"r²SCAN": -4.8, "PBEsol": -5.3, "RPBE": -4.0, "optB86b-vdW": -5.2}, "400 °C": {"r²SCAN": 2.9, "PBEsol": 2.7, "RPBE": 3.4, "optB86b-vdW": 2.7}, "800 °C": {"r²SCAN": 6.5, "PBEsol": 6.3, "RPBE": 6.8, "optB86b-vdW": 6.4}}}, "the lowest form, in r²SCAN": {"form": "The guest is on a site of Rh, 0.01 Å from its centre. An atom of Rh (2.6 Å from the guest) lies off the sites, 2.19 Å from an atom of Si.", "guest's nearest atoms' distances, Å": {"Si": [2.38, 2.39, 2.4, 2.45, 2.66, 2.66], "Rh": [2.61, 2.85, 2.85]}, "guest's Bader charge, e": -0.64, "guest's Bader volume, Å³": 16.4, "guest's moment, μB": 0.0, "relaxation volume, Å³": 19.8, "atoms around the guest (x y z from it, Å)": "Si 1.04 -1.52 -1.51; Si 1.03 1.52 -1.51; Si 1.67 0.00 1.72; Si -1.01 0.00 -2.24; Rh -1.72 0.00 1.97; Si -1.73 1.85 0.80; Si -1.73 -1.85 0.81; Rh -2.78 0.00 -0.62; Rh 2.79 0.00 -0.59; Rh 0.02 -3.14 -0.01; Rh 0.02 3.14 -0.01; Rh 0.05 -1.83 2.64; Rh 0.05 1.83 2.64"}, "the highest saddle, in r²SCAN": {"on a hop in which": "an atom of Si moves 1.82 Å and the guest moves 1.75 Å", "guest's nearest atoms' distances, Å": {"Si": [2.24, 2.28, 2.48, 2.72], "Rh": [2.51, 2.56, 2.69, 2.72]}, "guest's Bader charge, e": -0.73, "guest's Bader volume, Å³": 16.2, "guest's moment, μB": 0.0, "relaxation volume, Å³": 19.4, "atoms around the guest (x y z from it, Å)": "Si -2.08 0.78 -0.26; Si 0.42 -0.63 2.15; Si 0.17 2.43 0.46; Rh -0.88 -0.83 -2.21; Rh 2.01 -0.80 -1.37; Rh 1.97 1.04 1.52; Rh -0.91 1.25 2.23; Si -1.80 -2.02 -0.30; Rh -0.83 2.22 -1.81; Si 0.88 0.78 -2.83; Rh 1.92 2.25 -1.20; Rh -0.90 -2.44 1.92; Rh 1.88 -2.34 1.43"}, "path": {"about": "Energies here are r²SCAN's with the quicker settings, over form A, which is the lowest with the final ones. These hops can be repeated without end, and each round advances the guest by 3.09 Å along [0 1 0] on average.", "forms": {"A": {"energy, eV": 0.0, "form": "The guest is on a site of Rh, 0.01 Å from its centre. An atom of Rh (2.6 Å from the guest) lies off the sites, 2.19 Å from an atom of Si."}, "B": {"energy, eV": 0.3, "form": "The guest lies off the sites, 1.84 Å from the nearest."}, "C": {"energy, eV": 1.16, "form": "The guest is on a site of Si, 0.37 Å from its centre. An atom of Si lies off the sites, 2.24 Å from the guest."}}, "hops": [{"from": "B", "to": "C", "in which": "an atom of Si moves 1.82 Å and the guest moves 1.75 Å", "top, eV": 1.26}, {"from": "C", "to": "B", "in which": "an atom of Si moves 1.82 Å and the guest moves 1.75 Å", "top, eV": 1.26}]}, "run_times": ["r²SCAN relaxation of the perfect supercell, in our DFT code (96 atoms): 36 s on 16 vCPUs (AMD EPYC).", "r²SCAN single points at the full cutoff, on the fine mesh with a search for lower electronic states, and on the coarse mesh, in our DFT code, 9 runs (96 to 97 atoms): 29 to 65 s each on one H100.", "single points in PBEsol, RPBE, optB86b-vdW, in our DFT code, 2 runs (96 to 97 atoms): 8 to 77 s each on one H100.", "relaxations of a reference crystal or molecule in each functional, in our DFT code, 8 runs (1 to 8 atoms): 6 to 69 s each on 8 vCPUs (AMD EPYC).", "a search for forms and paths with the learned potential PET-OMat-S 1.0, which only proposes structures, 2 runs (97 atoms): 778 to 1,061 s each on 8 vCPUs (AMD EPYC, Intel Xeon).", "a stretch of the search for the lowest path, which is many r²SCAN relaxations and elastic bands, in our DFT code (97 atoms): 582 s on one H100."]}